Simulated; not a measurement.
{"property": "structure and energy of a dislocation's core", "host": "BN", "host_structure": "zinc-blende", "dislocation": "Frank partial of vacancy type", "burgers_vector": "1/3⟨111⟩, 2.08 Å long", "line": "⟨110⟩", "fault_plane": "{111}", "form": "B core: a bonding that a classical potential proposed, split or spread over 4 Å; N core: a bonding that a classical potential proposed", "series": "The Frank partial of vacancy type by host and by form, and the dislocations of c-BN.", "cell": "A periodic cell of 308 atoms, 5.1 Å long along the line, has two straight dislocations of opposite sign, joined by a ribbon of intrinsic stacking fault. Each lies 12 Å from the nearest other, and the cell was strained to cancel its mean stress, except along the line. The two cores are chemically unlike, and can carry opposite charges, which shifts each one's electrostatic potential.", "method": "Plane-wave PAW DFT, at 0 K, with no vibrations or spin–orbit coupling. Every run has a cutoff of 330 eV (the middle of its fade, and below the program's default for many elements) and Gaussian smearing of 0.01 eV. r²SCAN relaxed the structures, at its own lattice. The values in HSE06 and a dielectric-dependent r²SCAN hybrid (22.4% exact exchange, which is 1/ε∞ in r²SCAN) are single points on those. Each supercell's energy follows the DFT code's search for lower electronic states, magnetic ones included. Forces are under 0.005 eV/Å on a 1×1×2 k-mesh that is shifted by a quarter step. The final energies and bands are on Γ-centred meshes, of 1×1×6 in r²SCAN, and 1×1×4 in HSE06 and the dielectric-dependent r²SCAN hybrid.", "search": "Classical potentials, fitted to other crystals of this sort or to this one, relaxed 7346 starts from elasticity, some after heating. DFT relaxed 3 of their low or well-known forms. The learned potential PET-MAD then relaxed 320 random leaps from the lowest, and DFT relaxed 1 of its other forms. Any that then split widely, glided or reacted with its partner is left out, though it may be lower. Only neutral, stoichiometric cells of this period were tried.", "definition": "Energies are for each Å of one dislocation, as the mean of the two. The excess is over the same atoms in the perfect crystal, and depends on this cell. The core's energy is that less the array's anisotropic elastic energy and the fault's, such that a lone dipole of width d along x has 2 E_core + 2 K ln(d/b) + γd. So it depends on the choice of b as the core's radius. The excess volume is the cell's over the crystal's for the same atoms, at the crystal's length along the line. Forms are compared by the core's energy, with r²SCAN's elastic and fault energies in every method.", "known_errors": "This kind of calculation missed its check against measurements. Only 4 of 11 HSE06 level depths were within a factor of 1.5 (median error 61%), and those of partials in CdTe, ZnSe and GaN, which charge each other in these cells, were 680–850% too deep. r²SCAN matched 9 of 11 imaged forms, no better than guessing, missing AlN's edge and GaN's mixed core. Two spacings in CdTe were 1% and 11% too wide. Energies and bond lengths are unchecked. For the lowest forms of 12 partials and Lomer dislocations, a cell with 1.8 times the atoms changed the core's energy by 0.005 eV/Å (2%) on average, and the array's HSE06 gap by 0.05 eV (5%). Split and metallic cores can change several times as much. In 19 random cases, twice as many leaps from another seed found a lower form twice, by up to 0.015 eV/Å (4%), and once missed the first search's, by 0.07 eV/Å (12%). In 58 tests of r²SCAN, PBEsol and RPBE on small cells, these settings gave forces within 0.5% of those at 600 eV with the default cores.", "doubts": ["Some of these results are doubtful; see the notes after them."], "excess_energy_eV_per_ang": {"r²SCAN": 3.646, "HSE06": 3.73, "dielectric-dependent r²SCAN hybrid": 3.837}, "agreement": "They span 0.191 eV/Å, or 5% of their mean size.", "in_r²SCAN": {"core_energy_eV_per_ang": 2.904, "elastic_energy_eV_per_ang": 0.653, "prefactor_K_eV_per_ang": 1.013, "fault_energy_mJ_per_m2": 207, "excess_volume_ang3_per_ang": 2.5, "crystal": {"lattice_ang": {"a": 3.61}, "stiffness_GPa": {"C11": 824, "C12": 175, "C44": 468}}}, "forms": {"energy_over_r²SCAN's_lowest_form_eV_per_ang": {"B core: a bonding that a classical potential proposed, split or spread over 4 Å; N core: a bonding that a classical potential proposed": {"r²SCAN": 0.0, "HSE06": 0.0, "dielectric-dependent r²SCAN hybrid": 0.0}, "a bonding that a classical potential proposed": {"r²SCAN": 0.242, "HSE06": 0.239, "dielectric-dependent r²SCAN hybrid": 0.24}, "another bonding, which relaxed from the start '5/7 ring, with every atom fourfold' (rings as seen along the line)": {"r²SCAN": 0.333, "HSE06": 0.336, "dielectric-dependent r²SCAN hybrid": 0.338}}, "agreement": "No method puts another form more than 0.005 eV/Å below r²SCAN's lowest.", "caution": "Some of these results are doubtful; see the notes after them.", "notes_on_the_results": {"caution": ["The forms' two cores ended from 14 to 16 Å apart along x. The elastic term makes up for that only roughly: one 60° core of Si differed by 0.06 eV/Å (18%) between 17 and 21 Å."]}}, "Kohn_Sham_levels": {"about": "In eV above the perfect crystal's valence edge, as the potential at the atoms farthest from the cores places it, and at the mesh's k-points. They include the shifts from the array's strain and its fault. Where has_gap is false, bands overlap or are partly filled. bands has up to four filled and four empty ones that reach into the gap (in a magnetic cell each is one spin's), each as its lowest and highest level, its filling, and at its end nearest mid-gap its shares within 2.3 bonds of the B core and the N core (where an even spread gives 0.11).", "r²SCAN": {"crystal's_gap": 5.0, "highest_filled_level": 1.04, "lowest_empty_level": 1.03, "has_gap": false, "sum_of_the_moments'_sizes_muB": 0.92}, "HSE06": {"crystal's_gap": 5.79, "highest_filled_level": 1.27, "lowest_empty_level": 1.69, "has_gap": false, "sum_of_the_moments'_sizes_muB": 1.45, "bands": [[0.16, 0.78, 1.0, 0.83, 0.0], [0.31, 0.63, 1.0, 0.0, 0.92], [0.4, 1.08, 1.0, 0.85, 0.0], [0.94, 1.71, 0.75, 0.0, 0.95], [1.27, 2.71, 0.25, 0.0, 0.92], [1.69, 3.2, 0.0, 0.0, 0.93], [4.11, 5.73, 0.0, 0.93, 0.0], [4.11, 5.73, 0.0, 0.93, 0.0]]}, "dielectric-dependent r²SCAN hybrid": {"crystal's_gap": 6.68, "highest_filled_level": 1.28, "lowest_empty_level": 2.1, "has_gap": false, "sum_of_the_moments'_sizes_muB": 1.48}}, "structure_in_r²SCAN": {"about": "z is along the line, and y normal to {111}. The atoms nearest to a core are given as element, x, y and z in Å from its middle, and Löwdin charge in e (less the cell's mean). Atoms count as bonded within 1.2 times the crystal's bond, and like ones that share no unlike neighbour within 1.22 times their covalent radii's sum and 1.4 bonds (1.5 if both lack a neighbour). A core is named after the element of most of its oddly bonded atoms.", "cell_ang": [[13.69, -13.54, -1.19], [12.88, 13.54, 1.25], [0.0, 0.0, 5.11]], "B core": {"period_ang": 5.11, "in_5.11_ang_of_line": {"rings_of_3_4_5_or_7_atoms": {"5": 5, "7": 5}, "atoms_without_their_four_usual_neighbours": {"B bonded to 1 B and 2 N": 2, "B bonded to 1 B and 3 N": 4}}, "shortest_and_longest_bonds_ang": {"B–N": [1.45, 1.74], "B–B": [1.75, 1.79]}, "least_and_greatest_bond_angle_deg": [89, 142], "least_and_greatest_Voronoi_volume_percent_over_the_crystal's": [-9.2, 24.5], "electron's_potential_energy_around_it_over_the_far_atoms'_eV": 0.0, "atoms": ["B -1.07 0.23 4.07 0.28", "B -1.08 0.24 1.55 0.29", "B -0.39 -1.15 4.98 0.14", "B -0.39 -1.16 2.44 0.15", "N 0.45 -1.49 1.17 -0.35", "N 0.46 -1.51 3.73 -0.35", "N -0.81 1.64 3.86 -0.35", "N -0.82 1.64 1.32 -0.34", "B 1.92 -0.68 1.23 0.39", "B 1.92 -0.68 3.78 0.39", "B 0.66 1.99 1.68 0.16", "B 0.67 1.99 3.43 0.16", "N 1.97 1.06 1.26 -0.39", "N 1.98 1.06 3.81 -0.39", "N -2.48 -0.13 1.29 -0.36", "N -2.48 -0.13 3.84 -0.36", "N -1.73 -2.03 5.06 -0.38", "N -1.73 -2.03 2.51 -0.38", "B -1.50 2.24 0.03 0.39", "B -1.55 2.25 2.59 0.40", "N 2.68 -1.18 5.06 -0.38", "N 2.68 -1.18 2.51 -0.38"]}, "N core": {"period_ang": 2.55, "in_5.11_ang_of_line": {"rings_of_3_4_5_or_7_atoms": {"5": 2, "7": 4}, "atoms_without_their_four_usual_neighbours": {"N bonded to 2 B and 1 N": 2, "N bonded to 3 B": 2, "N bonded to 3 B and 1 N": 2}}, "shortest_and_longest_bonds_ang": {"B–N": [1.47, 1.82], "N–N": [1.47, 1.47]}, "least_and_greatest_bond_angle_deg": [98, 141], "least_and_greatest_Voronoi_volume_percent_over_the_crystal's": [-9.1, 25.2], "electron's_potential_energy_around_it_over_the_far_atoms'_eV": -0.03, "atoms": ["N -0.41 -1.18 2.65 -0.36", "N -0.41 -1.18 0.09 -0.36", "B 1.01 -0.80 2.81 0.37", "B 1.01 -0.80 0.26 0.37", "N 1.31 0.66 3.02 -0.20", "N 1.31 0.66 0.47 -0.20", "B -1.70 -0.39 0.00 0.41", "B -1.70 -0.39 2.55 0.41", "N 0.71 1.89 0.99 -0.17", "N 0.71 1.89 3.54 -0.17", "N -1.59 1.43 2.46 -0.40", "N -1.59 1.43 5.01 -0.40", "B -0.17 2.21 2.36 0.40", "B -0.17 2.21 4.91 0.40", "N 1.80 -1.43 4.02 -0.37", "N 1.80 -1.43 1.47 -0.37", "N -2.55 -0.83 3.84 -0.38", "N -2.55 -0.83 1.29 -0.38", "B -0.48 -2.70 0.07 0.38", "B -0.48 -2.70 2.62 0.38", "B 2.76 0.93 2.69 0.36", "B 2.76 0.93 0.13 0.36"]}}, "notes_on_the_results": {"doubts": ["In r²SCAN this cell has little or no gap, so its energy and structure may depend on the few k-points along the line, and a hybrid's gap or moments there can be false.", "A core is split or spread over 4 Å, so its parts lie nearer to the other dislocation than its middle does, and its energy depends on this cell more than a compact one's.", "The DFT code warned of excitonic_instability in the dielectric-dependent r²SCAN hybrid.", "The DFT code warned of uneven_filling in the dielectric-dependent r²SCAN hybrid."]}, "run_times": ["r²SCAN relaxations of a clean dipole's atoms and cell, in the DFT code, 2 runs (308 atoms): 1,018 to 1,332 s each on 8 vCPUs (AMD EPYC).", "r²SCAN band edges of a clean dipole, in the DFT code, 2 runs (308 atoms): 76 to 80 s each on 16 vCPUs (AMD EPYC).", "r²SCAN band edges of a clean dipole, in the DFT code (308 atoms): 36 s on one H200.", "r²SCAN single point of a clean dipole, with a search for lower electronic states, in the DFT code (308 atoms): 701 s on 8 vCPUs (AMD EPYC).", "HSE06 single point of a clean dipole, with a search for lower electronic states, in the DFT code (308 atoms): 36 s on one H200.", "dielectric-dependent r²SCAN hybrid single point of a clean dipole, with a search for lower electronic states, in the DFT code (308 atoms): 52 s on one H100.", "r²SCAN relaxations of the stacking fault alone, in the DFT code (12 atoms): 14 s on 8 vCPUs (AMD EPYC).", "a search for other forms of the cores, with the learned potential PET-MAD, 2 runs (308 to 312 atoms): 694 to 934 s each on 16 vCPUs (AMD EPYC, Intel Xeon).", "r²SCAN single point of the perfect supercell, with a search for lower electronic states, in the DFT code (336 atoms): 184 s on 8 vCPUs (AMD EPYC).", "HSE06 single point of the perfect supercell, with a search for lower electronic states, in the DFT code (336 atoms): 19 s on one H200.", "dielectric-dependent r²SCAN hybrid single point of the perfect supercell, with a search for lower electronic states, in the DFT code (336 atoms): 22 s on one H200."]}